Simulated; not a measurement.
{"material": "Pnma BaH₂(011) on R-3m Ba₃As₂O₈(01-15)", "family": "junctions of semiconductors and insulators", "design": {"substrate": "Ba3As2O8", "film": "BaH2", "fit": 1}, "method": "One abrupt interface between two stoichiometric slabs in vacuum, at 0 K, with the film strained to the substrate. Indices are on the axes of each space group's standard setting. Each crystal was relaxed beforehand in r²SCAN+rVV10 in VASP. The learned potential PET-MAD ranked its faces and endings, and with D3 chose the arrangement, and but for magnetic metals and some other magnets set the film's thinning and inner displacements and each slab's far face, which DFT holds as they are. r²SCAN+rVV10 in our DFT code (PAW, 480 eV, dipole correction) relaxed up to 6 Å on each side of the interface, and the same atoms of each slab alone, for up to three pairs of endings. The values are those of the pair with the highest work of separation less the cost of its two cuts, which is the potential's less what the bare slabs gain in DFT. Band edges are those of the unstrained bulk crystals in HSE06, plus any spin–orbit shift, lined up by the atoms' potentials in each slab's middle, and followed to the interface along any field there. The spin–orbit shifts of Ba₃As₂O₈ and BaH₂ are from r²SCAN in VASP.", "check_against_measurements": {"summary": "The valence offsets were compared with published measurements on 103 pairs, whatever face was measured, and the conduction offsets on 40, many of them derived from measured gaps. They were 0.91 and 0.93 eV off (root mean square). Half of the valence offsets were within 0.38 eV, but 19 missed by over 1 eV, and the worst by 3.9 eV. Sorted afterwards, those with a face that is said to be made neutral by a partly filled plane, or with a warning of a field, did no better than predicting no change, and those with a gap of over 6 eV were about 1.2 eV off. The work and the dipole are unchecked. About a fifth of the library was added after this comparison: most of its magnets, ordered alloys and semimetals, every crystal of over 24 atoms, and those with Pr, Nd or a noble gas.", "properties": {"valence offset": {"bar": "missed, with a mean error in a change of 0.92 eV, against a bar of 0.35 and 1.76 for predicting no change", "least_change_taken_as_resolved": "0.95 eV"}, "conduction offset": {"bar": "missed, with a mean error in a change of 0.70 eV, against a bar of 0.35 and 1.42 for predicting no change", "least_change_taken_as_resolved": "0.95 eV"}}}, "known_limit": "Our DFT code often warns that a k-mesh, which is shifted off Γ, lacks the crystal's symmetry. For 107 bulk crystals with that warning, the HSE06 gaps were within 0.1 eV of VASP's. Its effect on the slabs is untested.", "warnings": ["Nothing tests how far the two crystals would react in time, or whether this interface could be grown. Other faces, endings or oxygen contents can give very different values."], "caution": "Some of these results are doubtful; see the notes after them.", "substrate": {"formula": "Ba3As2O8", "space_group": "R-3m", "lattice_lengths_A": [5.752, 5.752, 21.204], "face": "(01-15)", "cells_in_the_ending": 1, "outer_planes_before_relaxing": "O₃, O at 0.7 Å, Ba₃As₂ at 1.2 Å, O at 1.7 Å", "on_the_relaxed_bare_face": "each element's outermost atom lies at a depth of 0.0 Å for O, 1.0 Å for As and 1.0 Å for Ba", "hse06_gap_eV": 6.27, "r2scan_rvv10_gap_without_spin_orbit_coupling_eV": 5.1, "spin_orbit_coupling_included": true, "bare_ionisation_energy_eV": 7.74, "bare_electron_affinity_eV": 1.47}, "film": {"formula": "BaH2", "space_group": "Pnma", "lattice_lengths_A": [6.746, 4.127, 7.827], "face": "(011)", "cells_in_the_ending": 1, "outer_planes_before_relaxing": "H₂, Ba₂H₂ at 1.0 Å, Ba₂H₂ at 2.2 Å", "on_the_relaxed_bare_face": "each element's outermost atom lies at a depth of 0.0 Å for H and 0.7 Å for Ba", "note": "The lattice lengths are the unstrained crystal's, and the bare levels the strained film's.", "hse06_gap_eV": 3.79, "r2scan_rvv10_gap_without_spin_orbit_coupling_eV": 3.29, "spin_orbit_coupling_included": true, "bare_ionisation_energy_eV": 5.31, "bare_electron_affinity_eV": 1.52}, "fit": "2 cells of BaH₂(011) on 2 of Ba₃As₂O₈(01-15), with [1-11] along [12-3-1], in 125.4 Å² and 276 atoms; the film is strained by +3.7% and +1.3% in the plane and −0.9% along its normal", "values": {"valence_offset_eV": 2.46, "conduction_offset_eV": -0.01, "work_of_separation_J_per_m2": 0.86, "shortest_distance_across_A": 2.52, "interface_dipole_eV": 0.03, "alignment": "between types I and II, as the two conduction edges are nearly level"}, "standard_errors": {}, "definitions": {"valence_offset_eV": "The film's valence edge less the substrate's.", "conduction_offset_eV": "The film's conduction edge less the substrate's.", "work_of_separation_J_per_m2": "The energy to part the interface into two relaxed slabs, with the film still strained.", "shortest_distance_across_A": "The shortest distance between an atom of the substrate and one of the film.", "interface_dipole_eV": "How far joining raises the film's levels against the substrate's, from where a common vacuum level puts them."}, "search": ["the learned potential PET-MAD, with D3's dispersion, relaxed 32 placings, and has a work of separation of 0.98 J/m² for this one", "Ba₃As₂O₈ ends, before relaxing and in one cell of its face, in O₃, O at 0.7 Å, Ba₃As₂ at 1.2 Å, O at 1.7 Å", "BaH₂ ends, before relaxing and in one cell of its face, in H₂, Ba₂H₂ at 1.0 Å, Ba₂H₂ at 2.2 Å"], "other_endings": [], "bonding": "shortest distance across 2.52 Å (H–Ba, the film's atom first); contacts within 1.17 times their covalent radii and 0.7 Å of both atoms' shortest: H–Ba 6.4 per nm² at 2.52–2.87 Å, Ba–O 7.2 per nm² at 2.57–3.12 Å", "structure": {"cell_A": [[2.876, 10.903, 0.0], [-11.504, 0.0, 0.0], [0.0, 0.0, 50.4]], "symbols": "O O O O As Ba Ba Ba As O O O O O O O O As Ba Ba Ba As O O O O O O O O As Ba Ba Ba As O O O O O O O O As Ba Ba Ba As O O O O O O O O As Ba Ba Ba As O O O O O O O O As Ba Ba Ba As O O O O O O O O As Ba Ba Ba As O O O O O O O O As Ba Ba Ba As O O O O O O O O As Ba Ba Ba As O O O O O O O O As Ba Ba Ba As O O O O O O O O As Ba Ba Ba As O O O O O O O O As Ba Ba Ba As O O O O H H H H Ba Ba Ba Ba H H H H H H H H Ba Ba Ba Ba H H H H H H H H Ba Ba Ba Ba H H H H H H H H Ba Ba Ba Ba H H H H H H H H Ba Ba Ba Ba H H H H H H H H Ba Ba Ba Ba H H H H H H H H Ba Ba Ba Ba H H H H H H H H Ba Ba Ba Ba H H H H H H H H Ba Ba Ba Ba H H H H H H H H Ba Ba Ba Ba H H H H", "substrate_atoms": 156, "positions_from_the_learned_potential_A": [[-5.26, 1.59, 7.0], [-4.36, 5.03, 7.14], [-1.49, 4.9, 7.28], [-2.81, 9.75, 7.64], [-5.77, 5.18, 8.03], [-5.72, 9.5, 8.28], [-3.07, 2.91, 8.03], [-2.87, 7.0, 8.19], [-5.64, 0.47, 8.18], [-5.8, 6.86, 8.49], [-1.37, 0.8, 8.96], [-4.36, 0.63, 9.33], [-5.62, 4.24, 9.45], [-2.86, 5.57, 10.28], [-7.22, 8.68, 10.35], [-4.25, 8.69, 10.31], [-2.87, 2.83, 10.81], [-2.87, 8.91, 11.28], [-5.76, 2.38, 11.21], [-5.75, 6.6, 11.34], [-2.88, 0.06, 11.53], [-2.88, 4.4, 11.49], [-2.9, 10.5, 11.87], [-4.26, 4.59, 12.45], [-1.49, 4.59, 12.45], [-2.88, 7.81, 12.55], [-5.75, 9.25, 13.43], [-1.49, 1.57, 13.53], [-4.26, 1.57, 13.53], [-5.75, 6.55, 14.12], [-2.88, 1.8, 14.49], [-2.88, 6.14, 14.52], [-2.88, 10.43, 14.61], [-5.75, 3.81, 14.69], [-5.75, 8.15, 14.72], [-2.88, 3.4, 15.09], [-7.14, 8.38, 15.68], [-4.36, 8.38, 15.68], [-2.88, 0.7, 15.78], [-5.75, 2.14, 16.66], [-4.36, 5.36, 16.76], [-7.14, 5.36, 16.76], [-2.88, 10.35, 17.35], [-5.75, 5.59, 17.72], [-5.75, 9.93, 17.75], [-2.88, 3.32, 17.84], [-2.88, 7.6, 17.92], [-5.75, 1.04, 17.95], [-5.75, 7.19, 18.32], [-1.39, 1.27, 18.91], [-4.36, 1.27, 18.91], [-5.75, 4.5, 19.01], [-2.88, 5.93, 19.89], [-7.24, 9.15, 19.99], [-4.26, 9.15, 19.99], [-2.9, 3.22, 20.62], [-2.87, 9.41, 20.93], [-5.76, 2.81, 20.88], [-5.75, 7.11, 21.04], [-2.85, 0.49, 21.19], [-2.87, 4.83, 21.17], [-5.74, 0.11, 21.52], [-4.24, 5.07, 22.15], [-1.48, 5.05, 22.11], [-2.89, 8.37, 22.26], [-5.77, 9.6, 23.06], [-1.49, 2.09, 23.47], [-4.25, 2.16, 23.78], [-5.74, 6.93, 23.89], [-2.75, 2.44, 24.56], [-2.91, 6.69, 24.2], [-2.85, 10.72, 24.22], [-5.8, 4.26, 24.24], [-5.79, 8.57, 24.4], [-2.64, 4.1, 25.02], [-7.19, 8.77, 25.32], [-4.43, 8.82, 25.38], [-2.64, 1.48, 25.95], [-11.01, 1.59, 7.0], [-10.11, 5.03, 7.14], [-7.24, 4.9, 7.28], [-8.57, 9.75, 7.64], [-0.02, 5.18, 8.03], [0.03, 9.5, 8.28], [-8.82, 2.91, 8.03], [-8.63, 7.0, 8.19], [0.12, 0.47, 8.18], [-0.05, 6.86, 8.49], [-7.13, 0.8, 8.96], [-10.12, 0.63, 9.33], [0.13, 4.24, 9.45], [-8.61, 5.57, 10.28], [-1.47, 8.68, 10.35], [1.5, 8.69, 10.31], [-8.62, 2.83, 10.81], [-8.62, 8.91, 11.28], [-0.01, 2.38, 11.21], [0.0, 6.6, 11.34], [-8.63, 0.06, 11.53], [-8.63, 4.4, 11.49], [-8.65, 10.5, 11.87], [-10.02, 4.59, 12.45], [-7.24, 4.59, 12.45], [-8.63, 7.81, 12.55], [0.0, 9.25, 13.43], [-7.24, 1.57, 13.53], [-10.02, 1.57, 13.53], [0.0, 6.55, 14.12], [-8.63, 1.8, 14.49], [-8.63, 6.14, 14.52], [-8.63, 10.43, 14.61], [0.0, 3.81, 14.69], [0.0, 8.15, 14.72], [-8.63, 3.4, 15.09], [-1.39, 8.38, 15.68], [1.39, 8.38, 15.68], [-8.63, 0.7, 15.78], [0.0, 2.14, 16.66], [1.39, 5.36, 16.76], [-1.39, 5.36, 16.76], [-8.63, 10.35, 17.35], [0.0, 5.59, 17.72], [0.0, 9.93, 17.75], [-8.63, 3.32, 17.84], [-8.63, 7.6, 17.92], [0.0, 1.04, 17.95], [0.0, 7.19, 18.32], [-7.14, 1.27, 18.91], [-10.12, 1.27, 18.91], [-0.0, 4.5, 19.01], [-8.63, 5.93, 19.89], [-1.49, 9.15, 19.99], [1.49, 9.15, 19.99], [-8.61, 3.23, 20.59], [-8.63, 9.38, 20.95], [0.0, 2.8, 20.89], [0.0, 7.07, 21.0], [-8.64, 0.47, 21.13], [-8.61, 4.83, 21.15], [-0.02, 0.06, 21.58], [-9.99, 5.06, 22.11], [-7.24, 5.06, 22.13], [-8.65, 8.28, 22.23], [-0.18, 9.8, 23.23], [-7.19, 2.03, 23.28], [-9.97, 2.07, 23.21], [-0.05, 7.03, 23.74], [-8.6, 2.27, 24.2], [-8.65, 6.64, 24.21], [-8.6, 10.86, 24.36], [0.12, 4.27, 24.18], [-0.05, 8.6, 24.41], [-8.57, 3.85, 24.84], [-1.41, 8.67, 25.42], [1.42, 8.78, 25.22], [-8.69, 1.14, 25.43], [-4.86, 8.39, 43.4], [0.26, 9.15, 43.38], [-3.59, 2.5, 42.91], [-0.93, 6.42, 42.9], [-2.32, 8.58, 42.7], [-6.1, 6.08, 42.67], [-2.17, 4.41, 41.8], [1.31, 7.24, 41.8], [-1.23, 10.77, 41.66], [-3.65, 6.58, 41.67], [0.33, 4.4, 40.66], [-5.29, 4.21, 40.63], [-6.48, 7.4, 40.17], [-1.12, 7.86, 40.18], [-9.53, 6.78, 39.29], [-2.49, 5.15, 39.3], [-3.89, 7.41, 39.13], [-7.64, 4.9, 39.12], [-3.94, 3.28, 38.16], [-0.24, 5.89, 38.17], [-2.66, 9.45, 37.99], [-5.33, 5.54, 37.99], [-1.31, 3.28, 37.09], [0.4, 8.4, 37.08], [-8.13, 6.27, 36.57], [-2.63, 6.61, 36.59], [0.42, 5.55, 35.67], [-4.1, 4.01, 35.68], [-5.49, 6.27, 35.5], [-1.99, 9.12, 35.5], [-5.5, 2.1, 34.55], [-1.81, 4.7, 34.55], [-4.23, 8.27, 34.37], [-6.89, 4.35, 34.37], [-2.87, 2.1, 33.47], [-1.17, 7.21, 33.46], [-2.5, 10.54, 32.96], [-4.2, 5.43, 32.97], [-1.14, 4.36, 32.06], [-5.66, 2.83, 32.06], [-7.06, 5.08, 31.88], [-3.55, 7.93, 31.88], [0.16, 6.35, 30.94], [-3.39, 3.54, 31.05], [-5.73, 6.96, 30.73], [-1.3, 8.59, 30.7], [-4.51, 1.19, 30.27], [-2.63, 6.07, 29.81], [-4.17, 9.32, 29.46], [-5.64, 4.13, 29.63], [-2.74, 3.19, 28.63], [-0.09, 7.02, 28.47], [-1.96, 8.8, 28.05], [-5.46, 6.32, 28.18], [-1.3, 4.94, 27.52], [-4.79, 1.94, 27.74], [-7.72, 6.09, 26.83], [-3.19, 6.56, 26.89], [1.06, 5.66, 26.3], [-5.96, 4.05, 26.8], [-0.55, 2.94, 43.4], [-6.93, 3.7, 43.38], [-7.9, 7.96, 42.91], [-8.12, 0.97, 42.9], [-9.51, 3.13, 42.7], [-1.79, 0.63, 42.67], [-6.49, 9.87, 41.8], [-5.88, 1.79, 41.8], [-8.42, 5.32, 41.66], [-10.84, 1.13, 41.67], [-3.98, 9.85, 40.66], [1.9, 9.66, 40.63], [-2.17, 1.95, 40.17], [-8.31, 2.41, 40.18], [-5.22, 1.33, 39.29], [-6.8, 10.6, 39.3], [0.43, 1.96, 39.13], [-0.45, 10.35, 39.12], [-8.25, 8.73, 38.16], [-7.43, 0.43, 38.17], [-9.85, 4.0, 37.99], [-1.02, 0.08, 37.99], [-5.62, 8.73, 37.09], [-6.79, 2.94, 37.08], [-3.81, 0.82, 36.57], [-9.82, 1.16, 36.59], [-6.77, 0.1, 35.67], [-8.41, 9.47, 35.68], [-1.18, 0.82, 35.5], [-9.18, 3.66, 35.5], [1.69, 7.55, 34.55], [-6.12, 10.15, 34.55], [0.09, 2.81, 34.37], [0.3, 9.8, 34.37], [-7.18, 7.55, 33.47], [-8.36, 1.76, 33.46], [-9.69, 5.08, 32.96], [-8.51, 10.88, 32.97], [-5.45, 9.82, 32.06], [1.53, 8.28, 32.06], [0.13, 10.53, 31.88], [-10.74, 2.48, 31.88], [-7.11, 0.99, 30.91], [-7.6, 8.92, 30.96], [-1.52, 1.67, 30.86], [-8.51, 3.24, 30.68], [-8.69, 6.38, 29.87], [-9.89, 0.57, 29.87], [0.27, 3.9, 29.43], [1.83, 9.76, 29.7], [-6.91, 8.39, 28.51], [-7.39, 1.67, 28.4], [-8.79, 3.82, 27.72], [-1.03, 1.18, 28.32], [-5.71, 10.43, 27.37], [-9.3, 8.08, 27.59], [-0.32, 10.69, 28.1], [0.27, 2.97, 26.6], [-3.07, 10.8, 26.84], [-8.32, 10.51, 27.01]], "relaxed_positions_A": [[-5.26, 1.59, 7.0], [-4.36, 5.03, 7.14], [-1.49, 4.9, 7.28], [-2.81, 9.75, 7.64], [-5.77, 5.18, 8.03], [-5.72, 9.5, 8.28], [-3.07, 2.91, 8.03], [-2.87, 7.0, 8.19], [-5.64, 0.47, 8.18], [-5.8, 6.86, 8.49], [-1.37, 0.8, 8.96], [-4.36, 0.63, 9.33], [-5.62, 4.24, 9.45], [-2.86, 5.57, 10.28], [-7.22, 8.68, 10.35], [-4.25, 8.69, 10.31], [-2.87, 2.83, 10.81], [-2.87, 8.91, 11.28], [-5.76, 2.38, 11.21], [-5.75, 6.6, 11.34], [-2.88, 0.06, 11.53], [-2.88, 4.4, 11.49], [-2.9, 10.5, 11.87], [-4.26, 4.59, 12.45], [-1.49, 4.59, 12.45], [-2.88, 7.81, 12.55], [-5.75, 9.25, 13.43], [-1.49, 1.57, 13.53], [-4.26, 1.57, 13.53], [-5.75, 6.55, 14.12], [-2.88, 1.8, 14.49], [-2.88, 6.14, 14.52], [-2.88, 10.43, 14.61], [-5.75, 3.81, 14.69], [-5.75, 8.15, 14.72], [-2.88, 3.4, 15.09], [-7.14, 8.38, 15.68], [-4.36, 8.38, 15.68], [-2.88, 0.7, 15.78], [-5.75, 2.14, 16.66], [-4.36, 5.36, 16.76], [-7.14, 5.36, 16.76], [-2.88, 10.35, 17.35], [-5.75, 5.59, 17.72], [-5.75, 9.93, 17.75], [-2.88, 3.32, 17.84], [-2.88, 7.6, 17.92], [-5.75, 1.04, 17.95], [-5.75, 7.19, 18.32], [-1.39, 1.27, 18.91], [-4.36, 1.27, 18.91], [-5.75, 4.5, 19.01], [-2.88, 5.93, 19.89], [-7.24, 9.15, 19.99], [-4.26, 9.15, 19.99], [-2.9, 3.23, 20.59], [-2.87, 9.4, 20.93], [-5.75, 2.82, 20.96], [-5.76, 7.13, 21.09], [-2.85, 0.5, 21.24], [-2.87, 4.83, 21.17], [-5.73, 0.1, 21.51], [-4.25, 5.06, 22.14], [-1.47, 5.04, 22.09], [-2.87, 8.33, 22.23], [-5.68, 9.51, 22.97], [-1.52, 2.11, 23.34], [-4.27, 2.17, 23.65], [-5.76, 6.91, 23.89], [-2.78, 2.43, 24.45], [-2.92, 6.69, 24.21], [-2.9, 10.7, 24.23], [-5.82, 4.27, 24.3], [-5.8, 8.56, 24.36], [-2.65, 4.07, 24.95], [-7.23, 8.82, 25.2], [-4.46, 8.81, 25.36], [-2.65, 1.42, 25.78], [-11.01, 1.59, 7.0], [-10.11, 5.03, 7.14], [-7.24, 4.9, 7.28], [-8.57, 9.75, 7.64], [-0.02, 5.18, 8.03], [0.03, 9.5, 8.28], [-8.82, 2.91, 8.03], [-8.63, 7.0, 8.19], [0.12, 0.47, 8.18], [-0.05, 6.86, 8.49], [-7.13, 0.8, 8.96], [-10.12, 0.63, 9.33], [0.13, 4.24, 9.45], [-8.61, 5.57, 10.28], [-1.47, 8.68, 10.35], [1.5, 8.69, 10.31], [-8.62, 2.83, 10.81], [-8.62, 8.91, 11.28], [-0.01, 2.38, 11.21], [0.0, 6.6, 11.34], [-8.63, 0.06, 11.53], [-8.63, 4.4, 11.49], [-8.65, 10.5, 11.87], [-10.02, 4.59, 12.45], [-7.24, 4.59, 12.45], [-8.63, 7.81, 12.55], [0.0, 9.25, 13.43], [-7.24, 1.57, 13.53], [-10.02, 1.57, 13.53], [0.0, 6.55, 14.12], [-8.63, 1.8, 14.49], [-8.63, 6.14, 14.52], [-8.63, 10.43, 14.61], [0.0, 3.81, 14.69], [0.0, 8.15, 14.72], [-8.63, 3.4, 15.09], [-1.39, 8.38, 15.68], [1.39, 8.38, 15.68], [-8.63, 0.7, 15.78], [0.0, 2.14, 16.66], [1.39, 5.36, 16.76], [-1.39, 5.36, 16.76], [-8.63, 10.35, 17.35], [0.0, 5.59, 17.72], [0.0, 9.93, 17.75], [-8.63, 3.32, 17.84], [-8.63, 7.6, 17.92], [0.0, 1.04, 17.95], [0.0, 7.19, 18.32], [-7.14, 1.27, 18.91], [-10.12, 1.27, 18.91], [0.0, 4.5, 19.01], [-8.63, 5.93, 19.89], [-1.49, 9.15, 19.99], [1.49, 9.15, 19.99], [-8.62, 3.24, 20.56], [-8.63, 9.36, 20.96], [-0.01, 2.81, 20.96], [0.01, 7.1, 21.05], [-8.64, 0.46, 21.17], [-8.62, 4.83, 21.15], [-0.02, 0.03, 21.61], [-10.0, 5.05, 22.1], [-7.24, 5.05, 22.12], [-8.65, 8.2, 22.17], [-0.17, 9.74, 23.17], [-7.2, 2.03, 23.21], [-9.99, 2.08, 23.19], [-0.06, 7.0, 23.76], [-8.6, 2.23, 24.17], [-8.66, 6.64, 24.26], [-8.66, 10.96, 24.47], [0.14, 4.26, 24.23], [-0.05, 8.58, 24.4], [-8.55, 3.78, 24.87], [-1.42, 8.68, 25.39], [1.41, 8.77, 25.2], [-8.64, 0.99, 25.28], [-4.86, 8.36, 43.4], [0.26, 9.12, 43.38], [-3.59, 2.47, 42.91], [-0.93, 6.38, 42.9], [-2.32, 8.55, 42.7], [-6.1, 6.05, 42.67], [-2.18, 4.38, 41.8], [1.31, 7.21, 41.8], [-1.23, 10.74, 41.66], [-3.66, 6.54, 41.67], [0.33, 4.37, 40.66], [-5.29, 4.17, 40.63], [-6.48, 7.37, 40.17], [-1.12, 7.83, 40.18], [-9.53, 6.74, 39.29], [-2.49, 5.12, 39.3], [-3.89, 7.38, 39.13], [-7.64, 4.86, 39.12], [-3.94, 3.25, 38.16], [-0.25, 5.85, 38.17], [-2.66, 9.42, 37.99], [-5.33, 5.5, 37.99], [-1.31, 3.25, 37.09], [0.4, 8.36, 37.08], [-8.13, 6.24, 36.57], [-2.63, 6.58, 36.59], [0.42, 5.52, 35.67], [-4.1, 3.98, 35.68], [-5.49, 6.23, 35.5], [-1.99, 9.08, 35.5], [-5.5, 2.06, 34.55], [-1.81, 4.67, 34.55], [-4.23, 8.23, 34.37], [-6.89, 4.32, 34.37], [-2.87, 2.06, 33.47], [-1.17, 7.18, 33.46], [-2.5, 10.5, 32.96], [-4.2, 5.39, 32.97], [-1.14, 4.33, 32.06], [-5.66, 2.8, 32.06], [-7.06, 5.05, 31.88], [-3.56, 7.9, 31.88], [0.16, 6.33, 30.97], [-3.41, 3.51, 31.08], [-5.73, 6.93, 30.74], [-1.29, 8.56, 30.67], [-4.51, 1.08, 30.2], [-2.66, 6.07, 29.72], [-4.21, 9.26, 29.42], [-5.71, 4.08, 29.57], [-2.73, 3.17, 28.61], [-0.09, 6.98, 28.45], [-1.97, 8.77, 28.07], [-5.43, 6.34, 28.25], [-1.31, 4.91, 27.53], [-4.76, 1.88, 27.75], [-7.65, 6.11, 26.72], [-3.18, 6.56, 26.85], [1.06, 5.65, 26.29], [-5.85, 4.05, 26.81], [-0.55, 2.9, 43.4], [-6.93, 3.67, 43.38], [-7.91, 7.92, 42.91], [-8.12, 0.93, 42.9], [-9.51, 3.1, 42.7], [-1.79, 0.59, 42.67], [-6.49, 9.83, 41.8], [-5.88, 1.76, 41.8], [-8.42, 5.28, 41.66], [-10.85, 1.09, 41.67], [-3.98, 9.82, 40.66], [1.9, 9.63, 40.63], [-2.17, 1.92, 40.17], [-8.31, 2.38, 40.18], [-5.22, 1.29, 39.29], [-6.8, 10.57, 39.3], [0.43, 1.93, 39.13], [-0.45, 10.31, 39.12], [-8.25, 8.7, 38.16], [-7.44, 0.4, 38.17], [-9.85, 3.97, 37.99], [-1.02, 0.05, 37.99], [-5.62, 8.7, 37.09], [-6.79, 2.91, 37.08], [-3.81, 0.79, 36.57], [-9.82, 1.13, 36.59], [-6.77, 0.07, 35.67], [-8.41, 9.43, 35.68], [-1.18, 0.78, 35.5], [-9.18, 3.63, 35.5], [1.69, 7.52, 34.55], [-6.12, 10.12, 34.55], [0.09, 2.78, 34.37], [0.3, 9.77, 34.37], [-7.18, 7.51, 33.47], [-8.36, 1.73, 33.46], [-9.69, 5.05, 32.96], [-8.51, 10.84, 32.97], [-5.46, 9.78, 32.06], [1.53, 8.25, 32.06], [0.13, 10.5, 31.88], [-10.75, 2.45, 31.88], [-7.13, 0.97, 30.94], [-7.6, 8.91, 31.01], [-1.53, 1.66, 30.87], [-8.53, 3.23, 30.61], [-8.64, 6.28, 29.72], [-9.9, 0.56, 29.82], [0.28, 3.87, 29.39], [1.84, 9.76, 29.72], [-6.93, 8.4, 28.51], [-7.37, 1.67, 28.35], [-8.72, 3.9, 27.87], [-0.99, 1.17, 28.41], [-5.72, 10.42, 27.4], [-9.34, 8.13, 27.64], [-0.18, 10.57, 28.02], [0.27, 2.85, 26.52], [-3.08, 10.79, 26.82], [-8.32, 10.51, 27.0]], "largest_force_eV_per_A": 0.065}, "notes_on_the_results": {"warnings": ["The joined cell has rearranged, moving an atom of H in BaH₂ by 1.8 Å, and another search could end elsewhere.", "The comparison with measurements had no search of the whole zone, and took every spin–orbit shift from r²SCAN, so it doesn't test how the edges of BaH₂ are found here."]}, "run_times": ["structure search with the learned potential PET-MAD and D3 (276 atoms): 1,038 s on 16 vCPUs (AMD EPYC).", "r²SCAN+rVV10 potentials and edges of a bulk crystal in our DFT code, 2 runs (12 to 13 atoms): 6 to 8 s each on 16 vCPUs (AMD EPYC).", "HSE06 band edges of a bulk crystal in our DFT code, 2 runs (12 to 13 atoms): 14 to 15 s each on 16 vCPUs (AMD EPYC, Intel Xeon).", "r²SCAN+rVV10 relaxation of a slab in our DFT code, 3 runs (120 to 276 atoms): 105 to 1,328 s each on 16 vCPUs (Intel Xeon).", "r²SCAN+rVV10 single point of a slab in our DFT code, 3 runs (120 to 276 atoms): 59 to 251 s each on 16 vCPUs (Intel Xeon).", "HSE06 band edges of Ba₃As₂O₈, at listed points and over the zone, in our DFT code (13 atoms): 21 s on 16 vCPUs (Intel Xeon).", "HSE06 band edges of BaH₂, at listed points and over the zone, in our DFT code (12 atoms): 13 s on 16 vCPUs (Intel Xeon)."]}